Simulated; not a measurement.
{"formula": "La3AgN", "space_group": "Pnma", "property": "plasma frequency and Fermi velocity", "method": {"name": "r²SCAN+rVV10", "program": "The DFT code and BoltzTraP2 26.3.1", "known_error": "In our tests on 28 metals, its plasma frequencies missed the measured ones by 13% in the median and were mostly too high, most of all in the magnets Fe and FeSn, at 1.7 and 2.6 times the measured."}, "notes": ["BoltzTraP2 interpolated the bands from 490 irreducible k-points. The sums over the Fermi surface are at 300 K, without spin–orbit coupling. The plasma frequency is Drude's, unscreened. All electrons are taken to have one mean free path λ, which isn't calculated. Correlations that make electrons heavier are left out."], "caution": "The crystal's structure or ground state is in some doubt; see the notes after the results.", "values": {"plasma_frequency_eV": 2.32, "rms_fermi_velocity_1e5_m_per_s": 2.96, "resistivity_times_mean_free_path_1e-16_ohm_m2": 29.6, "lowest_plasma_frequency_eV": 1.77, "highest_plasma_frequency_eV": 2.76, "resistivity_times_mean_free_path_along_best_axis_1e-16_ohm_m2": 22.5, "resistivity_times_mean_free_path_along_worst_axis_1e-16_ohm_m2": 41.3}, "structure": {"cell": {"a": 7.242, "b": 10.09, "c": 7.047}, "sites": [["La", "4c", 0.0205, 0.25, 0.0902], ["La", "8d", 0.2203, 0.0443, 0.7123], ["Ag", "4c", 0.4596, 0.25, 0.9803], ["N", "4a", 0, 0, 0]], "relaxed_in": "r²SCAN+rVV10", "starting_structure": "a guess, made by putting other elements into another crystal's structure, and relaxing or resizing it with learned potentials"}, "ground_state": {"method": "r²SCAN+rVV10", "program": "dft", "energy_above_hull_meV_per_atom": 0, "magnetic_order": "none"}, "notes_on_the_results": {"notes": ["The plasma frequency is 2.76 eV along a, 2.31 along c and 1.77 along b, with a root mean square of 2.32. On their own k-mesh, these sums have 0.60 states per eV and atom at the Fermi level.", "The resistivity times λ is 22.5 × 10⁻¹⁶ Ω m² along a, 30.6 along c and 41.3 along b, with a harmonic mean of 29.6.", "The remaining notes are on the crystal's structure and ground state.", "Learned potentials relaxed some other structures of this formula and put them higher, and DFT didn't calculate them, so one may still be lower."]}, "run_times": {"this_property": ["r²SCAN+rVV10 single point with band energies, 7 runs (20 atoms, 96 k-points): from 32 s (bands at 36 k-points) to 1.8 min (bands at 320 k-points) on 16 vCPUs, summing to 7.8 min.", "BoltzTraP2, band interpolation and Boltzmann transport, 4 runs (20 atoms): from 2 s (11 bands, 36 irreducible k-points) to 4 s (14 bands, 490 irreducible k-points) on 4 vCPUs (AMD EPYC), summing to 11 s.", "Together these used 2.1 vCPU-hours."]}}